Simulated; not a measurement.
{"film": "amorphous Ga–Zn oxide (Ga:Zn = 1:2)", "defect": "one added F", "series": "Added F atoms in amorphous Ga–Zn oxide (Ga:Zn = 1:2), from site to site", "method": "Plane-wave PAW DFT in our DFT code, at the one k-point (¼, ¼, ¼) and at the film's own fixed lattice. r²SCAN found the structures, with the middle of a smooth cutoff at 330 eV in the searches and then at 540 eV. HSE06, DD-PBE0 and HISS are single points at those structures, at 510 eV. DD-PBE0 has 1/ε∞ = 0.302 of exact exchange, by the film's calculated ε∞, and HISS is a double range-separated hybrid. An even number of electrons was relaxed without spin, and then tested for a lower magnetic state in r²SCAN, but not in the hybrids. \"HSE06, relaxed\" is no single point, but has each structure converged again in HSE06. At each charge DFT relaxed starting structures about the site. Where a first round of those gave a form of the wanted sort, with an even number of electrons, a learned potential proposed more. The lowest form of that sort was taken, which needn't be the lowest in the cell. Where hops were searched, it then settled, step by step, into any lower minimum that it reaches with its charge kept, either over less than 0.2 eV or, if that minimum is no hop away, by a way no higher than its lowest hop. The film wasn't annealed about it. Only the ion F⁻ was searched, between the film's atoms or in the place of an O that it pushes out. The first starts lay within about 3.5 Å of the chosen O, and were followed wherever they relaxed to. A hop moves the defect by over 1.5 Å, or changes which anions are bonded to each other. It keeps its charge all the way, and in r²SCAN has a barrier back of at least 0.15 eV. Ways on which the charge leaves for a band weren't aimed at, and don't count. A move of under 2.5 Å counts only if the ion both loses a metal and gains one. Changing places with an O was hardly searched. A hop may only cross the void that it's in, and leaving that can take several times as much, so the lowest doesn't show how mobile it is. A hop's barrier is r²SCAN's highest saddle over the start, with no zero-point energy or correction for images. Where it has several, those within 0.1 eV of that one were tested too, and some lower ones, as where its prefactor is large. Its rate adds the waiting time over any of them that lengthens the wait by a quarter or more in some method. An untested one may still be the slowest. A rate is along that one way, and counts no time in any minimum but the start. A hop's end may fall further. A single hop may be undone, so these aren't the activation energies of diffusion. Climbing-image nudged elastic bands (NEBs) ran towards the likeliest neighbouring minima. A saddle was sought at each hump, and any that converged was relaxed down both sides, until saddles, or NEBs with no hump, joined the two ends, or a few rounds had run. The lowest hops found are given, with each sort of end in turn. Rates are from harmonic transition-state theory with quantum modes and no thermal expansion, times Skodje and Truhlar's tunnelling factor for a parabolic barrier. A prefactor is one saddle's rate divided by exp(−barrier/kT), so it includes the zero-point energy, which the barrier leaves out. Every method's rate has r²SCAN's prefactor, in which any other mode within 15 cm⁻¹ of zero counts as 15. The modes are the whole cell's, at the lower cutoff. Structures and charges are r²SCAN's. A way that was still unjoined after a few rounds of NEBs was dropped, unless those put it under every joined hop, in which case more were run. In, Ga and Zn count as bonded to O, F or N within 2.65, 2.35 and 2.5 Å, and to Cl within 0.35 more. Two anions are bonded within 2.1 Å, or 2.3 with Cl. A metal's count of O leaves out an added O₂. Its bond to O is broken or made if it passes that length by 0.15 Å on both sides.", "film's_making": "The film is modelled by 7 cubic, periodic and stoichiometric cells of 156 atoms, with no surface and no hydrogen of their own. A learned potential cooled each from a melt, at 30 K/ps from 1,900 to 700 K, at no pressure. Most compositions were cooled more slowly, but those like this one then tend to crystallise. 1 more of this film's cells was dropped for beginning to crystallise. r²SCAN relaxed the cells to zero pressure, though a cube keeps a shear stress of about 1 GPa, and aged them: it put a vacancy (neutral, and +2) or a proton at each O, or a hydride beside each metal atom, relaxed, undid that and relaxed again, and kept any form that was over 0.04 eV lower with no O–O or metal–metal bond. A wider search can still find lower ones. A sputtered or ALD film isn't made so, and its structure may differ.", "known_errors": "At 14 sites of seven such defects in two compositions, r²SCAN's search was repeated with about twice the starts and paths. Two, of F and Cl in an O's place, found lower starts and hadn't ended. Of the others' 14 lowest barriers, eight stayed within 0.05 eV, and six fell, by 3 to 23%, so a lower hop is often missed. Converged again in cells four times as large, in r²SCAN at the lower cutoff, 13 barriers moved by 0.06 eV (root mean square; 4% of their mean), and one of them by about 20%. Another, which moves 26 atoms, didn't converge there. At the same structures, 94 r²SCAN barriers, none of them O₂'s, differed in VASP by 0.05 eV (root mean square; 4% of their mean), and the oxide ion's by 9%. Against the RPA at the same structures, 131 barriers of F, Cl, N₂ and the oxide ion differed by 8% in r²SCAN, 4% in HSE06, 5% in DD-PBE0 and 14% in HISS (root mean squares, over their mean of 1.3 eV). These defects' prefactors weren't tested, and nor was the harmonic approximation.", "lab_check": "We know of no measured barrier or rate that is surely this defect's, so these values are unchecked.", "cell": {"atoms": "Ga24 Zn48 O84", "side_Å": 12.54, "film's_density_g/cm³": 5.14}, "site": "cell 6, site 73, an O that was chosen at random, apart from its cell's others", "charges": [{"charge": "−1", "start": {"it_is": "a fluoride ion", "its_anions": [{"atom": "F", "its_metals_(and_how_many_O_each_has)": "Zn at 2.03 Å (4 O), Zn at 2.04 Å (3 O), Zn at 2.20 Å (3 O)", "Bader_charge_e": -0.79}]}, "search": "21 relaxations at neighbouring places, 24 NEBs and 28 saddles, some of which may be the same", "hops": [{"hop": "F moves to another place", "its_move_Å": 3.52, "its_metals": {"kept": "none", "lost": "Zn3", "gained": "Ga"}, "saddles_on_the_way": 2, "film's_change": {"furthest_move": "F by 3.52 Å", "move_over_0.5_Å": "1 F, 1 Ga and 1 Zn", "bonds_broken": "1 Ga–O"}, "saddle": {"its_unstable_mode_moves_most": "F", "its_anions": [{"atom": "F", "its_metals_(and_how_many_O_each_has)": "Ga at 1.90 Å (4 O)", "Bader_charge_e": -0.8}], "atoms_within_3.5_Å_of_the_moving_F_xyz": "F 0.00 0.00 0.00; Ga 0.00 -1.90 -0.06; O 1.53 -1.59 -1.20; Ga 1.30 -0.08 -2.19; O -1.82 -1.97 -0.35; O -0.05 -2.54 1.75; O -0.26 0.18 -3.11; O -2.90 0.77 -1.30; O 2.58 -1.28 1.70; O 2.35 1.36 -2.15; Zn -3.38 -0.83 -0.29", "imaginary_wavenumber_cm⁻¹": 100}, "end": {"it_is": "a fluoride ion", "its_anions": [{"atom": "F", "its_metals_(and_how_many_O_each_has)": "Ga at 1.83 Å (3 O)", "Bader_charge_e": -0.8}]}, "end_over_the_start_eV": {"r²SCAN": 0.27, "HSE06": 0.23, "DD-PBE0": 0.26, "HISS": 0.3, "HSE06, relaxed": 0.23}, "barrier_eV": {"r²SCAN": 0.99, "HSE06": 0.99, "DD-PBE0": 1.05, "HISS": 1.16, "HSE06, relaxed": 0.98}, "barrier's_range_across_methods": {"eV": 0.18, "percent_of_their_mean": 17}, "zero-point_change_eV": -0.04, "rates": {"100 °C": {"prefactor_THz": 35.0, "log10_of_the_rate_per_second": {"r²SCAN": 0.2, "HSE06": 0.2, "DD-PBE0": -0.7, "HISS": -2.1, "HSE06, relaxed": 0.3}, "range_in_decades": 2.4}, "250 °C": {"prefactor_THz": 30.0, "log10_of_the_rate_per_second": {"r²SCAN": 4.0, "HSE06": 4.0, "DD-PBE0": 3.3, "HISS": 2.3, "HSE06, relaxed": 4.0}, "range_in_decades": 1.7}, "400 °C": {"prefactor_THz": 29.0, "log10_of_the_rate_per_second": {"r²SCAN": 6.1, "HSE06": 6.1, "DD-PBE0": 5.6, "HISS": 4.8, "HSE06, relaxed": 6.1}, "range_in_decades": 1.3}}}, {"hop": "F moves to another place", "its_move_Å": 3.5, "its_metals": {"kept": "none", "lost": "Zn3", "gained": "GaZn"}, "saddles_on_the_way": 1, "film's_change": {"furthest_move": "F by 3.50 Å", "move_over_0.5_Å": "1 F, 3 O and 1 Zn", "bonds_made": "2 Zn–O"}, "saddle": {"its_unstable_mode_moves_most": "F", "its_anions": [{"atom": "F", "its_metals_(and_how_many_O_each_has)": "Ga at 2.08 Å (4 O), Ga at 2.11 Å (4 O)", "Bader_charge_e": -0.82}], "atoms_within_3.5_Å_of_the_moving_F_xyz": "F 0.00 0.00 0.00; Ga 0.93 -1.76 0.61; Ga -1.73 1.08 -0.56; O 1.85 -0.45 1.52; O -0.23 2.13 -1.19; O -2.20 -0.68 -0.96; Zn -0.73 -1.45 -1.94; Zn 1.44 1.07 -1.89; Zn 0.75 0.77 2.53; O 0.99 -2.28 -1.20; O -0.68 -2.45 1.30; O 0.49 -0.35 -3.06; Zn -2.44 -1.96 0.49; Zn 0.69 3.15 0.22; O -2.51 1.78 1.04; O 0.29 2.60 1.96", "imaginary_wavenumber_cm⁻¹": 96}, "end": {"it_is": "a fluoride ion", "its_anions": [{"atom": "F", "its_metals_(and_how_many_O_each_has)": "Ga at 1.93 Å (4 O), Zn at 2.07 Å (4 O)", "Bader_charge_e": -0.81}]}, "end_over_the_start_eV": {"r²SCAN": 1.35, "HSE06": 1.45, "DD-PBE0": 1.47, "HISS": 1.57, "HSE06, relaxed": 1.45}, "barrier_eV": {"r²SCAN": 1.6, "HSE06": 1.7, "DD-PBE0": 1.73, "HISS": 1.83, "HSE06, relaxed": 1.7}, "barrier's_range_across_methods": {"eV": 0.23, "percent_of_their_mean": 14}, "zero-point_change_eV": -0.03, "rates": {"100 °C": {"prefactor_THz": 11.0, "log10_of_the_rate_per_second": {"r²SCAN": -8.6, "HSE06": -9.9, "DD-PBE0": -10.3, "HISS": -11.7, "HSE06, relaxed": -9.9}, "range_in_decades": 3.2}, "250 °C": {"prefactor_THz": 9.9, "log10_of_the_rate_per_second": {"r²SCAN": -2.4, "HSE06": -3.4, "DD-PBE0": -3.6, "HISS": -4.7, "HSE06, relaxed": -3.4}, "range_in_decades": 2.3}, "400 °C": {"prefactor_THz": 9.5, "log10_of_the_rate_per_second": {"r²SCAN": 1.0, "HSE06": 0.2, "DD-PBE0": 0.0, "HISS": -0.8, "HSE06, relaxed": 0.2}, "range_in_decades": 1.8}}}], "barriers_of_the_other_hops_that_were_found,_in_r²SCAN_at_the_lower_cutoff_eV": [1.61, 1.61, 1.71, 2.37]}], "note_on_the_runs": "A run of rough relaxations has up to four, with the time of all and the steps of the longest.", "run_times": ["rough r²SCAN relaxations of a search, in our DFT code, 6 runs (157 atoms): 94 to 1,636 s each on 4 vCPUs (AMD EPYC, Intel Xeon).", "rough r²SCAN bands, with their saddles and descents, in our DFT code, 24 runs (157 atoms): 136 to 3,422 s each on 4 vCPUs (AMD EPYC, AMD EPYC 9755, Intel Xeon).", "r²SCAN saddle search and single point, in our DFT code, 2 runs (157 atoms): 244 to 359 s each on 8 vCPUs (AMD EPYC 9755).", "single points in HSE06, DD-PBE0, HISS, with the search for lower states, in our DFT code, 4 runs (157 atoms): 36 to 41 s each on one H100.", "HSE06 saddle search and single point, in our DFT code, 2 runs (157 atoms): 28 to 34 s each on one H100.", "r²SCAN relaxation and single point, in our DFT code, 2 runs (157 atoms): 187 to 211 s each on 8 vCPUs (AMD EPYC 9755).", "HSE06 relaxation and single point, in our DFT code, 2 runs (157 atoms): 19 to 25 s each on one H100.", "the whole cell's rough r²SCAN force constants, by finite differences, in our DFT code, 3 runs (157 atoms): 164 to 168 s each on one H100."]}